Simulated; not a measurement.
{"property": "ideal compressive strength", "host": "LiNbO3", "host_structure": "LiNbO3-type", "load": "compression along [0 0 0 1]", "series": ["Ideal strengths of LiNbO3-type LiNbO3", "The ideal strength of LiNbO3-type crystals in compression along [0 0 0 1]"], "definition": "The crystal is shortened along [0 0 0 1], which is z, with its atoms and the other five stresses relaxed. The stress and strain along z count as positive in compression. The x axis is along [2 -1 -1 0]. The ideal strength is the first peak of the true stress against the engineering strain, along a path that keeps the cell's periodicity and the symmetry that the load leaves. It is an upper bound for a crystal with no defects, and real ones usually fail far below it.", "method": "r²SCAN, PBEsol and RPBE each relaxed the crystal and followed its own path, in VASP 6.6.1 (a patched build), in a cell of 10 atoms with 200 k-points and Gaussian smearing of 0.07 eV. All values are from plane waves to 600 eV and the PAW datasets Li_sv_GW, Nb_sv_GW and O_GW_new. Stresses were corrected for the basis's Pulay stress. An optimiser of ours relaxed whatever the load's symmetry leaves free, until what was left should change the stress by about 1% or 0.02 GPa, though a point, even the peak, can be some 6% high where the crystal is about to give way. A fall of under 2% or 0.03 GPa isn't counted as a peak. The peak is the highest calculated point, so its strain can be off by half a step, and its stress can be about 2% low. The runs had no spin. r²SCAN's path was tested near its highest stress, and further back if it was unstable there. The test took the phonons by finite displacements (Phonopy), at the 2 wavevectors of a supercell of 20 atoms with 32 k-points, and long waves in every direction from the elastic constants under that stress. It misses instabilities at other wavevectors, and any that has healed by that strain. Wavevectors are in the conventional cell's reciprocal vectors. A long wave's stiffness isn't given where a phonon at Γ is imaginary. Gaps are those on the k-mesh. There is no spin–orbit coupling, zero-point motion or temperature.", "known_errors": "Values of this sort haven't been checked against measurements. In a sample of cases, a finer k-mesh with less smearing moved most peaks by under 1%, but several metals' by up to 7%. Where a curve pauses, the mesh can also decide whether that pause counts as the first peak, and so change the value severalfold. Single points in a second code, our DFT code, on the same structures gave most peak stresses within 2%, and all over 1 GPa within 6%.", "peak_stress_GPa": {"r2SCAN": null, "PBEsol": null, "RPBE": null}, "agreement": "Fewer than two methods gave a value.", "strain_at_the_peak_percent": {"r2SCAN": null, "PBEsol": null, "RPBE": null}, "how_the_path_ends": {"r2SCAN": "The stress hadn't clearly fallen at a strain of 30.0%, where the path was ended. Its highest was 57.3 GPa.", "PBEsol": "The stress hadn't clearly fallen at a strain of 30.0%, where the path was ended. Its highest was 54.4 GPa.", "RPBE": "The stress hadn't clearly fallen at a strain of 30.0%, where the path was ended. Its highest was 58.2 GPa."}, "earlier_instability": "In r²SCAN the path becomes unstable at about 15.9% strain and 33.9 GPa, which is 59% of its highest stress, by a long elastic wave that runs along about (0, 0, 1) in x, y and z and moves the atoms along (0.4, -0.9, 0). Beyond that the crystal would leave this path. It may fail there, or turn into a less symmetric form that carries more, which wasn't followed.", "unstrained_crystal": {"space_group": "R3c (161)", "conventional_cell_to_which_the_indices_refer": {"r2SCAN": {"a_ang": 5.136, "c_ang": 13.883, "gamma": 120.0}, "PBEsol": {"a_ang": 5.135, "c_ang": 13.827, "gamma": 120.0}, "RPBE": {"a_ang": 5.25, "c_ang": 14.182, "gamma": 120.0}}, "modulus_under_this_load_from_the_elastic_constants_r2SCAN_GPa": 205, "the_same_from_a_parabola_through_the_path's_first_three_points_r2SCAN_GPa": 212, "structure_r2SCAN": {"cell_ang": [[2.568, 1.483, 4.628], [-2.568, 1.483, 4.628], [0.0, -2.965, 4.628]], "atoms_ang": ["Li 0.000 0.000 3.916", "Li 0.000 0.000 10.857", "Nb 0.000 0.000 -0.002", "Nb 0.000 0.000 6.940", "O -0.653 -1.437 5.503", "O 1.571 0.153 5.503", "O -0.918 1.284 5.503", "O -1.651 -0.198 7.816", "O 0.653 1.529 7.816", "O 0.997 -1.330 7.816"]}}, "path_r2SCAN": {"columns": ["strain_percent", "stress_GPa", "energy_meV_per_atom", "volume_change_percent", "strain_along_x_percent", "strain_along_y_percent", "the_Nb–O_bond_that_stretches_most_ang", "gap_eV"], "rows": ["0.0 | 0.02 | 0.0 | 0.0 | 0.0 | 0.0 | 2.135 | 4.0", "0.8 | 1.7 | 0.5 | -0.4 | 0.2 | 0.2 | 2.129 | 4.01", "2.0 | 4.18 | 2.8 | -0.9 | 0.5 | 0.5 | 2.12 | 4.02", "4.0 | 8.44 | 11.3 | -1.9 | 1.1 | 1.1 | 2.106 | 4.01", "6.0 | 12.7 | 25.7 | -2.9 | 1.6 | 1.6 | 2.094 | 3.99", "8.0 | 17.0 | 46.0 | -3.8 | 2.3 | 2.3 | 2.086 | 3.94", "10.0 | 21.1 | 72.5 | -4.6 | 2.9 | 2.9 | 2.079 | 3.87", "12.0 | 25.4 | 105.4 | -5.6 | 3.6 | 3.6 | 2.074 | 3.78", "14.0 | 29.8 | 144.8 | -6.8 | 4.1 | 4.1 | 2.07 | 3.69", "16.0 | 34.2 | 190.9 | -8.2 | 4.5 | 4.5 | 2.069 | 3.58", "18.0 | 38.3 | 243.5 | -9.6 | 5.0 | 5.0 | 2.069 | 3.43", "20.0 | 42.3 | 302.4 | -11.1 | 5.4 | 5.4 | 2.072 | 3.26", "22.0 | 46.1 | 367.3 | -13.1 | 5.6 | 5.6 | 2.078 | 3.07", "24.0 | 49.6 | 437.6 | -15.4 | 5.5 | 5.5 | 2.088 | 2.73", "26.0 | 52.5 | 512.1 | -17.8 | 5.4 | 5.4 | 2.108 | 2.24", "26.5 | 52.9 | 531.1 | -18.4 | 5.4 | 5.4 | 2.117 | 2.07", "27.0 | 53.6 | 550.5 | -19.0 | 5.3 | 5.3 | 2.124 | 1.89", "28.0 | 54.9 | 589.8 | -20.3 | 5.2 | 5.2 | 2.141 | 1.55", "28.5 | 55.3 | 609.6 | -20.9 | 5.2 | 5.2 | 2.154 | 1.34", "29.0 | 55.9 | 629.7 | -21.5 | 5.2 | 5.2 | 2.165 | 1.16", "29.5 | 56.4 | 649.9 | -22.1 | 5.1 | 5.1 | 2.18 | 0.97", "30.0 | 57.3 | 670.3 | -22.6 | 5.1 | 5.1 | 2.192 | 0.81"]}, "tests_of_stability_r2SCAN": {"columns": ["strain_percent", "lowest_phonon", "stiffness_of_the_softest_long_wave_GPa"], "rows": ["14.0 | 3.94 THz at Γ | 15.4", "16.0 | 3.98 THz at q = (0, 0, 1.5) | -1.2", "18.0 | 3.69 THz at q = (0, 0, 1.5) | -50.5", "20.0 | 3.07 THz at q = (0, 0, 1.5) | -96.9", "22.0 | 2.19 THz at q = (0, 0, 1.5) | -176.5", "28.5 | 3.54i THz at Γ | –"]}, "path_PBEsol_strain_percent_and_stress_GPa": "0.0 0.01; 0.8 1.58; 2.0 3.97; 4.0 7.99; 6.0 12.0; 8.0 16.0; 10.0 20.0; 12.0 24.0; 14.0 28.1; 16.0 32.1; 18.0 36.1; 20.0 39.8; 22.0 43.1; 24.0 46.1; 26.0 49.1; 28.0 51.6; 28.5 51.9; 29.0 52.6; 29.5 53.2; 30.0 54.4", "path_RPBE_strain_percent_and_stress_GPa": "0.0 0.01; 0.8 1.41; 2.0 3.5; 4.0 7.14; 6.0 10.9; 8.0 14.6; 10.0 18.5; 12.0 22.5; 14.0 26.5; 16.0 30.7; 18.0 34.9; 20.0 39.2; 22.0 43.4; 24.0 47.7; 26.0 51.5; 28.0 55.1; 30.0 58.2", "at_the_highest_stress_r2SCAN": {"space_group": "R3c (161)", "stresses_xx_yy_zz_yz_xz_xy_GPa_tension_positive": [0.15, 0.15, -57.3, 0.0, 0.0, 0.0], "bonds_in_the_cell_with_their_lengths_unstrained_and_here_ang": ["6 Nb–O: 2.13 to 2.19", "6 Nb–O: 1.88 to 1.92", "6 Li–O: 2.05 to 1.95", "6 Li–O: 2.24 to 1.92"], "structure": {"cell_ang": [[2.7, 1.559, 3.239], [-2.7, 1.559, 3.239], [0.0, -3.118, 3.239]], "atoms_ang": ["Li 0.000 0.000 2.770", "Li 0.000 0.000 7.629", "Nb 0.000 0.000 0.314", "Nb 0.000 0.000 5.173", "O -0.863 -1.414 3.737", "O 1.656 -0.040 3.737", "O -0.793 1.454 3.737", "O -1.907 -0.104 5.357", "O 0.863 1.704 5.357", "O 1.044 -1.599 5.357"]}}, "run_times": ["r²SCAN relaxation of the crystal, in VASP (10 atoms): 653 s on 32 vCPUs (AMD EPYC).", "r²SCAN relaxations along the path, in VASP, 2 runs (10 atoms): 356 to 1,247 s each on 32 vCPUs (AMD EPYC).", "HSE06 single point at the peak, in VASP (10 atoms): 412 s on 32 vCPUs (AMD EPYC).", "r²SCAN single point at the peak, in VASP (10 atoms): 35 s on 32 vCPUs (AMD EPYC).", "r²SCAN phonons and stiffness of the unstrained crystal, in VASP (20 atoms): 1,820 s on 32 vCPUs (AMD EPYC).", "r²SCAN phonons and stiffness of the strained crystal, in VASP, 6 runs (20 atoms): 1,115 to 2,678 s each on 32 vCPUs (AMD EPYC, Intel Xeon).", "PBEsol relaxation of the crystal, in VASP (10 atoms): 86 s on 32 vCPUs (AMD EPYC).", "PBEsol relaxations along the path, in VASP (10 atoms): 322 s on 32 vCPUs (AMD EPYC).", "RPBE relaxation of the crystal, in VASP (10 atoms): 157 s on 32 vCPUs (Intel Xeon).", "RPBE relaxations along the path, in VASP (10 atoms): 382 s on 32 vCPUs (AMD EPYC)."]}